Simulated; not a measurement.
{"material": "I4₁/a ZrGeO₄(001) on Ia-3 In₂O₃(100)", "family": "junctions of semiconductors and insulators", "design": {"substrate": "In2O3", "film": "ZrGeO4", "fit": 1}, "method": "One abrupt interface between two stoichiometric slabs in vacuum, at 0 K, with the film strained to the substrate. Indices are on the axes of each space group's standard setting. Each crystal was relaxed beforehand in r²SCAN+rVV10 in VASP. The learned potential PET-MAD ranked its faces and endings, and with D3 chose the arrangement, and but for magnetic metals and some other magnets set the film's thinning and inner displacements and each slab's far face, which DFT holds as they are. r²SCAN+rVV10 in our DFT code (PAW, 480 eV, dipole correction) relaxed up to 6 Å on each side of the interface, and the same atoms of each slab alone, for up to three pairs of endings. The values are those of the pair with the highest work of separation less the cost of its two cuts, which is the potential's less what the bare slabs gain in DFT. Band edges are those of the unstrained bulk crystals in HSE06, plus any spin–orbit shift from r²SCAN in VASP, lined up by the atoms' potentials in each slab's middle, and followed to the interface along any field there.", "check_against_measurements": {"summary": "The valence offsets were compared with published measurements on 103 pairs, whatever face was measured, and the conduction offsets on 40, many of them derived from measured gaps. They were 0.91 and 0.93 eV off (root mean square). Half of the valence offsets were within 0.38 eV, but 19 missed by over 1 eV, and the worst by 3.9 eV. Sorted afterwards, those with a face that is said to be made neutral by a partly filled plane, or with a warning of a field, did no better than predicting no change, and those with a gap of over 6 eV were about 1.2 eV off. The work and the dipole are unchecked. About a fifth of the library was added after this comparison: most of its magnets, ordered alloys and semimetals, every crystal of over 24 atoms, and those with Pr, Nd or a noble gas.", "properties": {"valence offset": {"bar": "missed, with a mean error in a change of 0.92 eV, against a bar of 0.35 and 1.76 for predicting no change", "least_change_taken_as_resolved": "0.95 eV"}, "conduction offset": {"bar": "missed, with a mean error in a change of 0.70 eV, against a bar of 0.35 and 1.42 for predicting no change", "least_change_taken_as_resolved": "0.95 eV"}}}, "known_limit": "Our DFT code often warns that a k-mesh, which is shifted off Γ, lacks the crystal's symmetry. For 107 bulk crystals with that warning, the HSE06 gaps were within 0.1 eV of VASP's. Its effect on the slabs is untested.", "warnings": ["Only those faces of In₂O₃ that have small cells were tried, so it may have one of lower energy.", "Nothing tests how far the two crystals would react in time, or whether this interface could be grown. Other faces, endings or oxygen contents can give very different values."], "caution": "Some of these results are doubtful; see the notes after them.", "substrate": {"formula": "In2O3", "space_group": "Ia-3", "lattice_lengths_A": [10.15, 10.15, 10.15], "face": "(100)", "cells_in_the_ending": 1, "outer_planes_before_relaxing": "O₂, In₂ at 1.2 Å, In₂ at 1.5 Å, O₆ at 2.3 Å (the cut goes through a plane of O₈, and leaves it partly filled, with O₂)", "on_the_relaxed_bare_face": "each element's outermost atom lies at a depth of 0.0 Å for O and 1.2 Å for In", "hse06_gap_eV": 2.6, "r2scan_rvv10_gap_without_spin_orbit_coupling_eV": 1.61, "spin_orbit_coupling_included": true, "bare_ionisation_energy_eV": 8.43, "bare_electron_affinity_eV": 5.82}, "film": {"formula": "ZrGeO4", "space_group": "I4_1/a", "lattice_lengths_A": [4.869, 4.869, 10.553], "face": "(001)", "cells_in_the_ending": 1, "outer_planes_before_relaxing": "O₂, ZrGe at 0.9 Å, O₂ at 1.7 Å, O₂ at 2.6 Å", "on_the_relaxed_bare_face": "each element's outermost atom lies at a depth of 0.0 Å for O, 0.7 Å for Ge and 0.9 Å for Zr", "note": "The lattice lengths are the unstrained crystal's, and the bare levels the strained film's.", "hse06_gap_eV": 5.82, "r2scan_rvv10_gap_without_spin_orbit_coupling_eV": 4.63, "spin_orbit_coupling_included": true, "bare_ionisation_energy_eV": 8.81, "bare_electron_affinity_eV": 2.99}, "fit": "4 cells of ZrGeO₄(001) on 1 of In₂O₃(100), with [010] along [001], in 103.0 Å² and 328 atoms; the film is strained by +4.2% and +4.2% in the plane and −3.2% along its normal", "values": {"valence_offset_eV": -0.85, "conduction_offset_eV": 2.37, "work_of_separation_J_per_m2": 1.59, "shortest_distance_across_A": 1.98, "interface_dipole_eV": -0.46, "alignment": "straddling (type I), with the lower conduction edge in In₂O₃ and the higher valence edge in In₂O₃"}, "standard_errors": {}, "definitions": {"valence_offset_eV": "The film's valence edge less the substrate's.", "conduction_offset_eV": "The film's conduction edge less the substrate's.", "work_of_separation_J_per_m2": "The energy to part the interface into two relaxed slabs, with the film still strained.", "shortest_distance_across_A": "The shortest distance between an atom of the substrate and one of the film.", "interface_dipole_eV": "How far joining raises the film's levels against the substrate's, from where a common vacuum level puts them."}, "search": ["the learned potential PET-MAD, with D3's dispersion, relaxed 64 placings of 2 pairs of endings, and has a work of separation of 1.57 J/m² for this one", "In₂O₃ ends, before relaxing and in one cell of its face, in O₂, In₂ at 1.2 Å, In₂ at 1.5 Å, O₆ at 2.3 Å (the cut goes through a plane of O₈, and leaves it partly filled, with O₂)", "ZrGeO₄ ends, before relaxing and in one cell of its face, in O₂, ZrGe at 0.9 Å, O₂ at 1.7 Å, O₂ at 2.6 Å"], "other_endings": ["in the same DFT with In₂O₃ ending in O, In₂ at 1.2 Å, In₂ at 1.5 Å, O₇ at 2.4 Å (the cut goes through a plane of O₈, and leaves it partly filled, with O), which ranks 0.28 J/m² behind: valence offset −2.04 eV, conduction offset +1.18 eV, dipole −0.58 eV and work of separation 1.47 J/m², with a bare ionisation energy of 7.35 eV for In₂O₃ and Zr–O nearest across (its joined cell's furthest atom, of O, moved 1.71 Å; less sure, for states deep in a bare slab's gap, a rearranged joined cell and the start of a reaction or of mixing)"], "bonding": "shortest distance across 1.98 Å (Zr–O, the film's atom first); contacts within 1.17 times their covalent radii and 0.7 Å of both atoms' shortest: Zr–O 1.9 per nm² at 1.98 Å, O–In 3.9 per nm² at 2.14–2.40 Å", "structure": {"cell_A": [[10.15, 0.0, 0.0], [0.0, 10.15, 0.0], [0.0, 0.0, 53.76]], "symbols": "O O In In In In O O O O O O O O O O In In In In In In In In O O O O O O O O O O O O In In In In In In In In O O O O O O O O O O O O In In In In In In In In O O O O O O O O O O O O In In In In In In In In O O O O O O O O O O O O In In In In In In In In O O O O O O O O O O O O In In In In In In In In O O O O O O O O O O O O In In In In In In In In O O O O O O O O O O In In In In O O O O Zr Ge O O O O Zr Ge O O O O Zr Ge O O O O Zr Ge O O O O Zr Ge O O O O Zr Ge O O O O Zr Ge O O O O Zr Ge O O O O Zr Ge O O O O Zr Ge O O O O Zr Ge O O O O Zr Ge O O O O Zr Ge O O O O Zr Ge O O O O Zr Ge O O O O Zr Ge O O O O Zr Ge O O O O Zr Ge O O O O Zr Ge O O O O Zr Ge O O O O Zr Ge O O O O Zr Ge O O O O Zr Ge O O O O Zr Ge O O O O Zr Ge O O O O Zr Ge O O O O Zr Ge O O O O Zr Ge O O", "substrate_atoms": 160, "positions_from_the_learned_potential_A": [[8.84, 6.26, 6.87], [6.41, 3.89, 6.87], [5.58, 2.58, 8.08], [9.66, 7.57, 8.08], [2.54, 10.15, 8.64], [7.62, 5.08, 8.11], [1.37, 8.39, 8.77], [8.96, 3.63, 9.12], [6.27, 6.53, 9.11], [3.72, 1.76, 8.78], [8.68, 9.07, 9.14], [6.56, 1.08, 9.14], [6.18, 3.77, 9.72], [1.16, 1.14, 9.62], [9.04, 6.38, 9.72], [3.92, 9.01, 9.63], [7.53, 7.68, 10.38], [7.7, 2.47, 10.39], [2.54, 2.45, 10.54], [2.54, 7.7, 10.54], [5.19, 0.32, 10.49], [9.93, 4.76, 10.57], [10.04, 9.84, 10.49], [5.3, 5.39, 10.57], [9.04, 1.22, 11.49], [3.9, 3.89, 11.4], [6.19, 8.94, 11.49], [1.18, 6.27, 11.4], [3.56, 1.08, 11.79], [1.52, 9.07, 11.79], [6.69, 6.25, 11.92], [8.54, 3.91, 11.92], [3.91, 6.62, 11.74], [6.31, 1.55, 11.95], [8.92, 8.61, 11.95], [1.17, 3.53, 11.74], [2.54, 5.07, 12.65], [7.61, 0.0, 12.7], [9.8, 2.53, 13.02], [0.31, 7.62, 13.01], [5.43, 7.62, 13.02], [4.77, 2.53, 13.01], [7.61, 5.08, 13.4], [2.54, 0.0, 13.37], [6.28, 3.51, 14.13], [3.87, 8.58, 14.13], [1.2, 1.57, 14.13], [8.95, 6.64, 14.13], [6.64, 9.04, 14.22], [8.58, 1.11, 14.22], [3.51, 3.96, 14.22], [1.57, 6.19, 14.22], [1.11, 8.95, 14.58], [6.19, 6.28, 14.58], [3.96, 1.2, 14.58], [9.04, 3.87, 14.58], [2.54, 2.54, 15.55], [2.54, 7.61, 15.55], [7.61, 7.61, 15.55], [7.61, 2.54, 15.55], [0.0, 5.42, 15.55], [5.08, 9.81, 15.55], [5.08, 4.73, 15.55], [0.0, 0.34, 15.55], [3.96, 6.28, 16.52], [9.04, 8.95, 16.52], [1.11, 3.87, 16.52], [6.19, 1.2, 16.52], [8.58, 6.19, 16.89], [6.64, 3.96, 16.89], [1.57, 1.11, 16.89], [3.51, 9.04, 16.89], [8.95, 1.57, 16.98], [1.2, 6.64, 16.98], [3.87, 3.51, 16.98], [6.28, 8.58, 16.98], [7.61, 0.0, 17.75], [2.54, 5.08, 17.75], [4.73, 7.61, 18.09], [5.42, 2.54, 18.09], [0.34, 2.54, 18.09], [9.81, 7.61, 18.09], [2.54, 0.0, 18.43], [7.61, 5.08, 18.43], [1.2, 8.58, 19.2], [8.95, 3.51, 19.2], [6.28, 6.64, 19.2], [3.87, 1.57, 19.2], [1.57, 3.96, 19.29], [3.51, 6.19, 19.29], [8.58, 9.04, 19.29], [6.64, 1.11, 19.29], [6.19, 3.87, 19.66], [1.11, 1.2, 19.66], [9.04, 6.28, 19.66], [3.96, 8.95, 19.66], [7.61, 7.61, 20.63], [7.61, 2.54, 20.63], [2.54, 2.54, 20.63], [2.54, 7.61, 20.63], [5.08, 0.34, 20.63], [0.0, 4.73, 20.63], [0.0, 9.81, 20.63], [5.08, 5.42, 20.63], [9.04, 1.2, 21.6], [3.96, 3.87, 21.6], [6.19, 8.95, 21.6], [1.11, 6.28, 21.6], [3.51, 1.11, 21.96], [1.57, 9.04, 21.96], [6.64, 6.19, 21.96], [8.58, 3.96, 21.96], [3.87, 6.64, 22.05], [6.28, 1.57, 22.05], [8.95, 8.58, 22.05], [1.2, 3.51, 22.05], [2.54, 5.07, 22.78], [7.61, 0.0, 22.82], [9.82, 2.54, 23.18], [0.35, 7.62, 23.17], [5.4, 7.61, 23.18], [4.72, 2.53, 23.17], [7.61, 5.08, 23.57], [2.54, 0.0, 23.48], [6.26, 3.49, 24.47], [3.85, 8.6, 24.21], [1.22, 1.55, 24.21], [8.96, 6.66, 24.47], [6.59, 9.05, 24.36], [8.63, 1.1, 24.36], [3.46, 3.93, 24.27], [1.61, 6.22, 24.27], [1.12, 8.92, 24.69], [6.24, 6.28, 24.8], [3.95, 1.23, 24.69], [8.97, 3.87, 24.79], [2.56, 2.48, 25.78], [2.51, 7.67, 25.77], [7.63, 7.81, 25.73], [7.58, 2.35, 25.72], [0.18, 5.38, 25.59], [4.99, 9.86, 25.67], [4.89, 4.77, 25.6], [0.07, 0.28, 25.67], [4.01, 6.33, 26.62], [8.9, 9.19, 26.62], [1.06, 3.83, 26.61], [6.3, 0.97, 26.62], [1.42, 1.14, 26.96], [3.64, 9.03, 26.96], [8.6, 1.89, 27.56], [1.18, 6.56, 26.99], [3.87, 3.6, 27.0], [6.59, 8.28, 27.54], [7.6, 0.01, 28.01], [2.53, 5.08, 27.85], [4.72, 7.68, 28.18], [0.33, 2.49, 28.16], [1.73, 3.64, 29.21], [3.3, 6.54, 29.21], [1.23, 3.62, 46.88], [8.86, 6.56, 46.89], [10.12, 5.09, 45.97], [7.58, 7.63, 46.22], [8.5, 3.88, 45.33], [1.6, 6.3, 45.33], [9.28, 6.25, 44.29], [0.81, 3.93, 44.29], [2.51, 5.09, 43.53], [10.12, 2.55, 43.51], [1.35, 6.79, 42.69], [8.74, 3.38, 42.69], [8.75, 5.9, 41.8], [1.34, 4.27, 41.8], [7.59, 7.63, 40.96], [10.12, 5.09, 40.95], [0.79, 6.46, 40.11], [9.31, 3.73, 40.11], [1.7, 3.72, 39.25], [8.4, 6.46, 39.25], [10.12, 7.63, 38.4], [7.59, 5.09, 38.4], [8.95, 4.27, 37.56], [1.14, 5.9, 37.56], [1.14, 3.36, 36.69], [8.95, 6.81, 36.69], [10.12, 5.09, 35.85], [7.58, 7.63, 35.85], [8.4, 3.92, 35.0], [1.7, 6.26, 35.0], [9.3, 6.27, 34.11], [0.8, 3.89, 34.18], [2.51, 5.09, 33.33], [0.03, 2.53, 33.3], [1.37, 6.77, 32.53], [8.79, 3.38, 32.51], [8.7, 5.94, 31.49], [1.27, 4.23, 31.68], [7.55, 7.6, 30.87], [10.12, 5.03, 30.68], [0.79, 6.39, 29.99], [9.11, 3.76, 29.88], [6.3, 3.62, 46.88], [3.79, 6.56, 46.89], [5.05, 5.09, 45.97], [2.51, 7.63, 46.22], [3.42, 3.88, 45.33], [6.67, 6.3, 45.33], [4.2, 6.25, 44.29], [5.89, 3.93, 44.29], [7.58, 5.09, 43.53], [5.05, 2.55, 43.51], [6.42, 6.79, 42.69], [3.67, 3.38, 42.69], [3.68, 5.9, 41.8], [6.41, 4.27, 41.8], [2.51, 7.63, 40.96], [5.05, 5.09, 40.95], [5.86, 6.46, 40.11], [4.23, 3.73, 40.11], [6.77, 3.72, 39.25], [3.33, 6.46, 39.25], [5.05, 7.63, 38.4], [2.51, 5.09, 38.4], [3.87, 4.27, 37.56], [6.22, 5.9, 37.56], [6.22, 3.36, 36.69], [3.87, 6.81, 36.69], [5.05, 5.09, 35.85], [2.51, 7.63, 35.85], [3.32, 3.92, 35.0], [6.77, 6.26, 35.0], [4.22, 6.3, 34.18], [5.87, 3.92, 34.1], [7.59, 5.09, 33.3], [5.02, 2.55, 33.29], [6.39, 6.81, 32.51], [3.65, 3.41, 32.53], [3.76, 5.95, 31.68], [6.47, 4.24, 31.49], [2.47, 7.46, 30.77], [5.06, 5.15, 30.68], [6.07, 6.42, 29.88], [4.23, 3.79, 29.99], [1.23, 8.7, 46.88], [8.86, 1.48, 46.89], [10.12, 0.01, 45.97], [7.58, 2.55, 46.22], [8.5, 8.96, 45.33], [1.6, 1.23, 45.33], [9.28, 1.17, 44.29], [0.81, 9.01, 44.29], [2.51, 0.01, 43.53], [10.12, 7.63, 43.51], [1.35, 1.72, 42.69], [8.74, 8.46, 42.69], [8.75, 0.83, 41.8], [1.34, 9.35, 41.8], [7.59, 2.55, 40.96], [10.12, 0.02, 40.95], [0.79, 1.38, 40.11], [9.31, 8.8, 40.11], [1.7, 8.8, 39.25], [8.4, 1.38, 39.25], [10.12, 2.55, 38.4], [7.59, 0.02, 38.4], [8.95, 9.35, 37.56], [1.14, 0.83, 37.56], [1.14, 8.44, 36.69], [8.95, 1.74, 36.69], [10.12, 0.02, 35.85], [7.58, 2.55, 35.85], [8.4, 9.0, 35.0], [1.7, 1.19, 35.0], [9.3, 1.18, 34.12], [0.82, 9.02, 34.08], [2.51, 0.01, 33.24], [0.0, 7.63, 33.29], [1.36, 1.68, 32.46], [8.8, 8.46, 32.44], [8.74, 0.9, 31.56], [1.23, 9.2, 31.35], [7.62, 2.58, 30.87], [10.01, 10.1, 30.63], [0.75, 1.25, 29.86], [8.78, 9.07, 29.76], [6.3, 8.7, 46.88], [3.79, 1.48, 46.89], [5.05, 0.01, 45.97], [2.51, 2.55, 46.22], [3.42, 8.96, 45.33], [6.67, 1.23, 45.33], [4.2, 1.17, 44.29], [5.89, 9.01, 44.29], [7.58, 0.01, 43.53], [5.05, 7.63, 43.51], [6.42, 1.72, 42.69], [3.67, 8.46, 42.69], [3.68, 0.83, 41.8], [6.41, 9.35, 41.8], [2.51, 2.55, 40.96], [5.05, 0.02, 40.95], [5.86, 1.38, 40.11], [4.23, 8.8, 40.11], [6.77, 8.8, 39.25], [3.33, 1.38, 39.25], [5.05, 2.55, 38.4], [2.51, 0.02, 38.4], [3.87, 9.35, 37.56], [6.22, 0.83, 37.56], [6.22, 8.44, 36.69], [3.87, 1.74, 36.69], [5.05, 0.02, 35.85], [2.51, 2.55, 35.85], [3.32, 9.0, 35.0], [6.77, 1.19, 35.0], [4.2, 1.16, 34.08], [5.87, 9.01, 34.12], [7.59, 0.02, 33.29], [5.0, 7.65, 33.3], [6.37, 1.72, 32.44], [3.66, 8.5, 32.46], [3.8, 0.99, 31.35], [6.44, 9.28, 31.56], [2.55, 2.72, 30.77], [5.17, 0.08, 30.62], [6.4, 1.11, 29.76], [4.29, 8.93, 29.85]], "relaxed_positions_A": [[8.84, 6.26, 6.87], [6.41, 3.89, 6.87], [5.58, 2.58, 8.08], [9.66, 7.57, 8.08], [2.54, 10.15, 8.64], [7.62, 5.08, 8.11], [1.37, 8.39, 8.77], [8.96, 3.63, 9.12], [6.27, 6.53, 9.11], [3.72, 1.76, 8.78], [8.68, 9.07, 9.14], [6.56, 1.08, 9.14], [6.18, 3.77, 9.72], [1.16, 1.14, 9.62], [9.04, 6.38, 9.72], [3.92, 9.01, 9.63], [7.53, 7.68, 10.38], [7.7, 2.47, 10.39], [2.54, 2.45, 10.54], [2.54, 7.7, 10.54], [5.19, 0.32, 10.49], [9.93, 4.76, 10.57], [10.04, 9.84, 10.49], [5.3, 5.39, 10.57], [9.04, 1.22, 11.49], [3.9, 3.89, 11.4], [6.19, 8.94, 11.49], [1.18, 6.27, 11.4], [3.56, 1.08, 11.79], [1.52, 9.07, 11.79], [6.69, 6.25, 11.92], [8.54, 3.91, 11.92], [3.91, 6.62, 11.74], [6.31, 1.55, 11.95], [8.92, 8.61, 11.95], [1.17, 3.53, 11.74], [2.54, 5.07, 12.65], [7.61, 0.0, 12.7], [9.8, 2.53, 13.02], [0.31, 7.62, 13.01], [5.43, 7.62, 13.02], [4.77, 2.53, 13.01], [7.61, 5.08, 13.4], [2.54, 0.0, 13.37], [6.28, 3.51, 14.13], [3.87, 8.58, 14.13], [1.2, 1.57, 14.13], [8.95, 6.64, 14.13], [6.64, 9.04, 14.22], [8.58, 1.11, 14.22], [3.51, 3.96, 14.22], [1.57, 6.19, 14.22], [1.11, 8.95, 14.58], [6.19, 6.28, 14.58], [3.96, 1.2, 14.58], [9.04, 3.87, 14.58], [2.54, 2.54, 15.55], [2.54, 7.61, 15.55], [7.61, 7.61, 15.55], [7.61, 2.54, 15.55], [0.0, 5.42, 15.55], [5.08, 9.81, 15.55], [5.08, 4.73, 15.55], [0.0, 0.34, 15.55], [3.96, 6.28, 16.52], [9.04, 8.95, 16.52], [1.11, 3.87, 16.52], [6.19, 1.2, 16.52], [8.58, 6.19, 16.89], [6.64, 3.96, 16.89], [1.57, 1.11, 16.89], [3.51, 9.04, 16.89], [8.95, 1.57, 16.98], [1.2, 6.64, 16.98], [3.87, 3.51, 16.98], [6.28, 8.58, 16.98], [7.61, 0.0, 17.75], [2.54, 5.08, 17.75], [4.73, 7.61, 18.09], [5.42, 2.54, 18.09], [0.34, 2.54, 18.09], [9.81, 7.61, 18.09], [2.54, 0.0, 18.43], [7.61, 5.08, 18.43], [1.2, 8.58, 19.2], [8.95, 3.51, 19.2], [6.28, 6.64, 19.2], [3.87, 1.57, 19.2], [1.57, 3.96, 19.29], [3.51, 6.19, 19.29], [8.58, 9.04, 19.29], [6.64, 1.11, 19.29], [6.19, 3.87, 19.66], [1.11, 1.2, 19.66], [9.04, 6.28, 19.66], [3.96, 8.95, 19.66], [7.61, 7.61, 20.63], [7.61, 2.54, 20.63], [2.54, 2.54, 20.63], [2.54, 7.61, 20.63], [5.08, 0.34, 20.63], [0.0, 4.73, 20.63], [0.0, 9.81, 20.63], [5.08, 5.42, 20.63], [9.04, 1.2, 21.6], [3.96, 3.87, 21.6], [6.19, 8.95, 21.6], [1.11, 6.28, 21.6], [3.51, 1.11, 21.96], [1.57, 9.04, 21.96], [6.64, 6.19, 21.96], [8.58, 3.96, 21.96], [3.87, 6.64, 22.05], [6.28, 1.57, 22.05], [8.95, 8.58, 22.05], [1.2, 3.51, 22.05], [2.54, 5.08, 22.77], [7.61, 0.0, 22.82], [9.82, 2.54, 23.17], [0.35, 7.61, 23.16], [5.41, 7.61, 23.17], [4.72, 2.54, 23.16], [7.61, 5.08, 23.57], [2.54, 0.0, 23.47], [6.26, 3.49, 24.47], [3.85, 8.59, 24.2], [1.22, 1.56, 24.2], [8.96, 6.66, 24.47], [6.6, 9.04, 24.36], [8.62, 1.11, 24.36], [3.46, 3.93, 24.27], [1.61, 6.22, 24.27], [1.13, 8.92, 24.68], [6.25, 6.27, 24.81], [3.94, 1.23, 24.68], [8.97, 3.88, 24.81], [2.55, 2.48, 25.77], [2.52, 7.67, 25.77], [7.63, 7.8, 25.73], [7.59, 2.36, 25.73], [0.18, 5.39, 25.6], [4.99, 9.87, 25.64], [4.89, 4.76, 25.6], [0.08, 0.28, 25.64], [4.02, 6.32, 26.62], [8.9, 9.21, 26.59], [1.06, 3.83, 26.61], [6.32, 0.95, 26.59], [1.4, 1.13, 26.95], [3.66, 9.03, 26.95], [8.55, 1.94, 27.61], [1.19, 6.56, 27.0], [3.88, 3.59, 27.0], [6.66, 8.23, 27.62], [7.61, 0.0, 27.99], [2.54, 5.08, 27.84], [4.74, 7.68, 28.15], [0.32, 2.49, 28.14], [1.72, 3.64, 29.2], [3.32, 6.54, 29.2], [1.23, 3.62, 46.86], [8.87, 6.56, 46.86], [10.13, 5.09, 45.95], [7.59, 7.62, 46.19], [8.5, 3.88, 45.31], [1.6, 6.3, 45.3], [9.28, 6.24, 44.27], [0.82, 3.93, 44.26], [2.51, 5.09, 43.5], [10.13, 2.55, 43.48], [1.35, 6.79, 42.67], [8.75, 3.38, 42.67], [8.76, 5.9, 41.78], [1.34, 4.27, 41.78], [7.59, 7.63, 40.93], [10.13, 5.09, 40.93], [0.79, 6.46, 40.09], [9.31, 3.72, 40.08], [1.7, 3.72, 39.22], [8.41, 6.45, 39.22], [10.13, 7.63, 38.38], [7.59, 5.09, 38.38], [8.95, 4.27, 37.53], [1.15, 5.9, 37.53], [1.15, 3.36, 36.67], [8.95, 6.81, 36.67], [10.13, 5.09, 35.82], [7.59, 7.63, 35.82], [8.41, 3.92, 34.98], [1.7, 6.26, 34.98], [9.3, 6.26, 34.08], [0.81, 3.88, 34.16], [2.52, 5.09, 33.31], [0.03, 2.53, 33.28], [1.37, 6.77, 32.5], [8.79, 3.38, 32.48], [8.71, 5.94, 31.46], [1.26, 4.22, 31.67], [7.55, 7.6, 30.82], [10.12, 5.03, 30.66], [0.82, 6.37, 29.96], [9.12, 3.76, 29.86], [6.31, 3.62, 46.86], [3.79, 6.56, 46.86], [5.05, 5.09, 45.95], [2.51, 7.62, 46.19], [3.43, 3.88, 45.31], [6.68, 6.3, 45.3], [4.21, 6.24, 44.27], [5.89, 3.93, 44.26], [7.59, 5.09, 43.5], [5.05, 2.55, 43.48], [6.43, 6.79, 42.67], [3.67, 3.38, 42.67], [3.68, 5.9, 41.78], [6.42, 4.27, 41.78], [2.52, 7.63, 40.93], [5.05, 5.09, 40.93], [5.87, 6.46, 40.09], [4.24, 3.72, 40.08], [6.78, 3.72, 39.22], [3.33, 6.45, 39.22], [5.05, 7.63, 38.38], [2.52, 5.09, 38.38], [3.88, 4.27, 37.53], [6.22, 5.9, 37.53], [6.22, 3.36, 36.67], [3.88, 6.81, 36.67], [5.05, 5.09, 35.82], [2.52, 7.63, 35.82], [3.33, 3.92, 34.98], [6.78, 6.26, 34.98], [4.23, 6.3, 34.16], [5.88, 3.91, 34.08], [7.59, 5.09, 33.27], [5.03, 2.55, 33.26], [6.4, 6.8, 32.48], [3.66, 3.41, 32.5], [3.77, 5.96, 31.67], [6.47, 4.24, 31.46], [2.47, 7.45, 30.74], [5.06, 5.15, 30.66], [6.07, 6.42, 29.86], [4.21, 3.81, 29.96], [1.23, 8.69, 46.86], [8.87, 1.48, 46.86], [10.13, 0.01, 45.95], [7.59, 2.55, 46.19], [8.5, 8.95, 45.31], [1.6, 1.22, 45.3], [9.28, 1.17, 44.27], [0.82, 9.01, 44.26], [2.51, 0.01, 43.5], [10.13, 7.62, 43.48], [1.35, 1.72, 42.67], [8.75, 8.46, 42.67], [8.76, 0.82, 41.78], [1.34, 9.35, 41.78], [7.59, 2.55, 40.93], [10.13, 0.01, 40.93], [0.79, 1.38, 40.09], [9.31, 8.8, 40.08], [1.7, 8.8, 39.22], [8.41, 1.38, 39.22], [10.13, 2.55, 38.38], [7.59, 0.01, 38.38], [8.95, 9.35, 37.53], [1.15, 0.82, 37.53], [1.15, 8.44, 36.67], [8.95, 1.73, 36.67], [10.13, 0.01, 35.82], [7.59, 2.55, 35.82], [8.41, 8.99, 34.98], [1.7, 1.19, 34.98], [9.31, 1.18, 34.1], [0.82, 9.01, 34.06], [2.52, 0.01, 33.21], [0.01, 7.63, 33.26], [1.36, 1.67, 32.43], [8.81, 8.46, 32.41], [8.74, 0.9, 31.53], [1.23, 9.2, 31.34], [7.64, 2.58, 30.82], [10.01, 10.1, 30.61], [0.74, 1.24, 29.83], [8.79, 9.06, 29.74], [6.31, 8.69, 46.86], [3.79, 1.48, 46.86], [5.05, 0.01, 45.95], [2.51, 2.55, 46.19], [3.43, 8.95, 45.31], [6.68, 1.22, 45.3], [4.21, 1.17, 44.27], [5.89, 9.01, 44.26], [7.59, 0.01, 43.5], [5.05, 7.62, 43.48], [6.43, 1.72, 42.67], [3.67, 8.46, 42.67], [3.68, 0.82, 41.78], [6.42, 9.35, 41.78], [2.52, 2.55, 40.93], [5.05, 0.01, 40.93], [5.87, 1.38, 40.09], [4.24, 8.8, 40.08], [6.78, 8.8, 39.22], [3.33, 1.38, 39.22], [5.05, 2.55, 38.38], [2.52, 0.01, 38.38], [3.88, 9.35, 37.53], [6.22, 0.82, 37.53], [6.22, 8.44, 36.67], [3.88, 1.73, 36.67], [5.05, 0.01, 35.82], [2.52, 2.55, 35.82], [3.33, 8.99, 34.98], [6.78, 1.19, 34.98], [4.21, 1.17, 34.06], [5.88, 9.0, 34.1], [7.59, 0.02, 33.27], [5.01, 7.65, 33.28], [6.38, 1.72, 32.41], [3.67, 8.51, 32.43], [3.81, 0.98, 31.34], [6.45, 9.28, 31.53], [2.56, 2.72, 30.74], [5.18, 0.08, 30.6], [6.4, 1.12, 29.74], [4.31, 8.94, 29.83]], "largest_force_eV_per_A": 0.025}, "notes_on_the_results": {"warnings": ["In₂O₃'s bare levels, and so the dipole, are those of its partly filled plane, and may be far from a real surface's. So may the line-up, where the crystals hardly bond.", "In the slab of ZrGeO₄, the elements' potentials have shifted from the bulk's by amounts that differ by 0.49 eV, and their mean places its edges."]}, "run_times": ["structure search with the learned potential PET-MAD and D3 (328 atoms): 1,456 s on 16 vCPUs (Intel Xeon).", "r²SCAN+rVV10 potentials and edges of a bulk crystal in our DFT code, 2 runs (12 to 40 atoms): 6 to 42 s each on 16 vCPUs (AMD EPYC, Intel Xeon).", "HSE06 band edges of a bulk crystal in our DFT code (40 atoms): 15 s on 60 vCPUs (AMD EPYC).", "HSE06 band edges of a bulk crystal in our DFT code (12 atoms): 14 s on 16 vCPUs (AMD EPYC).", "r²SCAN+rVV10 relaxation of a slab in our DFT code, 5 runs (160 to 328 atoms): 157 to 1,346 s each on 16 vCPUs (AMD EPYC, Intel Xeon).", "r²SCAN+rVV10 single point of a slab in our DFT code, 5 runs (160 to 328 atoms): 70 to 419 s each on 16 vCPUs (AMD EPYC, Intel Xeon)."]}